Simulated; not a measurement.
{"title": "Diffusion of I through TiAl, as an interstitial", "series": ["I in intermetallic compounds, between the sites", "Light impurities in TiAl, between the sites"], "method": "Plane-wave PAW DFT in VASP 6.6.1, in a neutral periodic cell of the ideal crystal, of fixed size, with no spin–orbit coupling. The supercells have no spin, though PBEsol tested the guest's main structures for a moment. The learned potentials PET-MAD-S 1.6 and PET-OMat-S 1.0 proposed structures and shaped the optimiser's steps, and give none of the values. r²SCAN relaxed them with quicker settings: a coarse 2×2×2 k-mesh, a smearing of 0.2 eV, a cutoff of 400 eV, and softer PAW datasets, some with fewer semicore shells. Those also gave the guest's force constants, by central differences with the host held still. Its final energies are single points at 500 eV, with the recommended or harder datasets, on a 5×5×4 mesh in the coarse mesh's density (Harris's energy), extrapolated from a smearing of 0.1 eV to none. For those each structure was given any symmetry that it had within 0.1 Å, and stretched to those datasets' lattice, which was relaxed at 800 eV. r²SCAN+rVV10, PBEsol and RPBE gave single points at those structures on the coarse mesh, stretched to each one's own lattice (for r²SCAN+rVV10 only to first order, by the pressure), and take r²SCAN's correction for the mesh and its force constants. Each relaxed its own gases and elements.", "search": "Between them the potentials found 34 forms and tried 165 paths. r²SCAN's runs on those that could matter numbered 69 for single points, 2 for relaxations and 11 for searches for saddles. Each new saddle that converged was followed down to its ends. Twenty random cases were searched again, harder and from another seed but with the same potentials. They gave no path that was over 0.02 eV (1%) lower. The guest may push out a host atom that stays near, but the crystal has no other defect. In a real film, grain boundaries are often much faster than the lattice.", "definitions": "A migration barrier is the highest saddle of the lowest path found on which the guest can travel without end in those directions, over its lowest form. Directions are on the conventional cell's three axes. The diffusivity is a lone interstitial's, from harmonic transition-state theory for each hop found, summed over the crystal's network of them. It counts only the guest's own vibrations, and leaves out the host's, tunnelling, recrossing, expansion, melting and changes of phase. The theory fails where a barrier is under a few kT, and an error of 0.1 eV is 0.75 decades at 400 °C. The activation energy and D₀ are those of the tangent to ln D against 1/kT. The permeability is the interstitials' steady flux times a film's thickness, with 1 bar of each named gas on one side and no guest on the other. It assumes a dilute solution, surfaces in equilibrium with the gases, and that no compound of the guest forms, so under a reactive gas it's only a coefficient, to be scaled down to the guest's real activity. A relaxation volume is the defect's swelling of the crystal at a fixed shape: the rise in the cell's pressure times its volume, over the bulk modulus for an even scaling of the perfect crystal. A free crystal's can differ much where the crystal is anisotropic or its atoms shift under pressure, and a small one even in sign. The strain energy is roughly what the even swelling would release, and hasn't been taken off.", "known_errors": "We found no sound measurement for this sort of guest and host, so these values are unchecked. In tests, a still finer mesh moved barriers by up to 0.04 eV (3%) in eight cases, harder datasets at 600 eV by up to 0.01 eV (1%) in six, and a self-consistent density by as much in five. The fine mesh's own correction can be 0.2 eV (about 10%), so the path that the coarse one chose may not be quite the lowest. The cell's size wasn't tested. Relaxation volumes come from the coarse mesh, and were up to 12% off for five interstitials, and probably about 20% for copper's vacancy, though one doubtful test gave 50%. A hop that seemed to lie well under the highest had only one single point, which can miss its top.", "doubts": ["In tests with spin in another program, r²SCAN gave this crystal moments, alone or around a vacancy, which are probably an error of that functional. These runs leave them out.", "Some of these results are doubtful; see the notes after them."], "host": {"name": "TiAl", "structure": "CuAu type", "space_group": "P4/mmm (123)", "r²SCAN lattice constants, Å": [2.812, 2.812, 4.065], "r²SCAN bulk modulus, under a uniform stretch with no relaxation, GPa": 121, "supercell": "96 sites, about 11 Å or more from their images", "formation energy, eV per atom": {"r²SCAN": -0.45, "r²SCAN+rVV10": -0.45, "PBEsol": -0.41, "RPBE": -0.4}, "r²SCAN mean Bader charges, e": {"Ti": 0.76, "Al": -0.76}}, "traps": "In r²SCAN, the Al vacancy binds this guest by 6.88 eV. In r²SCAN, the Ti vacancy binds this guest by 5.77 eV. That vacancy isn't a plain one: with the guest a host atom takes another element's site. With vacancies in equilibrium, r²SCAN has at most about 10^-28 of the guests as interstitials at 400 °C. So a measured diffusivity would be that much lower, unless the guest moves faster with vacancies, which wasn't calculated. Such traps lower the effective diffusivity, but not the steady permeation by interstitials.", "values": {"migration barrier within the (0 0 1) plane, eV": {"static": {"r²SCAN": 1.3, "r²SCAN+rVV10": 1.33, "PBEsol": 1.18, "RPBE": 1.15}, "with zero-point energies": {"r²SCAN": 1.3, "r²SCAN+rVV10": 1.33, "PBEsol": 1.16, "RPBE": 1.13}}, "migration barrier in all three dimensions, eV": {"static": {"r²SCAN": 1.7, "r²SCAN+rVV10": 1.72, "PBEsol": 1.61, "RPBE": 1.48}, "with zero-point energies": {"r²SCAN": 1.7, "r²SCAN+rVV10": 1.72, "PBEsol": 1.59, "RPBE": 1.46}}, "agreement": "r²SCAN, r²SCAN+rVV10, PBEsol and RPBE put the lowest static barrier from 1.15 to 1.33 eV, a spread of 14% of r²SCAN's value.", "diffusivity in the fastest direction": {"direction, in r²SCAN at 400 °C": "within the (0 0 1) plane", "log₁₀ D, with D in m²/s": {"100 °C": {"r²SCAN": -24.7, "r²SCAN+rVV10": -25.1, "PBEsol": -22.2, "RPBE": -21.9}, "400 °C": {"r²SCAN": -16.8, "r²SCAN+rVV10": -17.0, "PBEsol": -15.2, "RPBE": -15.1}, "800 °C": {"r²SCAN": -13.1, "r²SCAN+rVV10": -13.2, "PBEsol": -12.1, "RPBE": -12.0}}, "activation energy at 400 °C, eV": {"r²SCAN": 1.33, "r²SCAN+rVV10": 1.35, "PBEsol": 1.14, "RPBE": 1.12}, "log₁₀ D₀ at 400 °C, with D₀ in m²/s": {"r²SCAN": -6.9, "r²SCAN+rVV10": -6.9, "PBEsol": -6.7, "RPBE": -6.8}}, "diffusivity in the slowest direction": {"direction, in r²SCAN at 400 °C": "along [0 0 1]", "log₁₀ D, with D in m²/s": {"100 °C": {"r²SCAN": -29.5, "r²SCAN+rVV10": -29.9, "PBEsol": -27.3, "RPBE": -25.8}, "400 °C": {"r²SCAN": -19.3, "r²SCAN+rVV10": -19.5, "PBEsol": -17.8, "RPBE": -17.2}, "800 °C": {"r²SCAN": -14.6, "r²SCAN+rVV10": -14.7, "PBEsol": -13.6, "RPBE": -13.3}}, "activation energy at 400 °C, eV": {"r²SCAN": 1.7, "r²SCAN+rVV10": 1.72, "PBEsol": 1.55, "RPBE": 1.42}, "log₁₀ D₀ at 400 °C, with D₀ in m²/s": {"r²SCAN": -6.6, "r²SCAN+rVV10": -6.6, "PBEsol": -6.2, "RPBE": -6.6}}, "log₁₀ of the permeability in the fastest direction, in atoms m⁻¹ s⁻¹": {"under I₂": {"100 °C": {"r²SCAN": -86.3, "r²SCAN+rVV10": -83.5, "PBEsol": -73.6, "RPBE": -82.3}, "400 °C": {"r²SCAN": -40.0, "r²SCAN+rVV10": -38.4, "PBEsol": -33.1, "RPBE": -37.8}, "800 °C": {"r²SCAN": -18.4, "r²SCAN+rVV10": -17.4, "PBEsol": -14.2, "RPBE": -17.0}}, "under HI and H₂": {"100 °C": {"r²SCAN": -88.0, "r²SCAN+rVV10": -85.0, "PBEsol": -75.4, "RPBE": -83.5}, "400 °C": {"r²SCAN": -41.1, "r²SCAN+rVV10": -39.5, "PBEsol": -34.3, "RPBE": -38.6}, "800 °C": {"r²SCAN": -19.3, "r²SCAN+rVV10": -18.3, "PBEsol": -15.1, "RPBE": -17.7}}}}, "the lowest form, in r²SCAN": {"form": "The guest is on a site of Al, 0.02 Å from its centre. Site with no atom of its own within 0.7 Å: Al (4.0 Å from the guest). An atom of Al (4.2 Å from the guest) lies off the sites, or shares one. An atom of Al (4.2 Å from the guest) lies off the sites, or shares one.", "guest's nearest atoms' distances, Å": {"Ti": [2.88, 2.88, 2.88, 2.88, 2.89, 2.89, 2.9, 2.9], "Al": [2.96, 2.96, 3.0, 3.0]}, "guest's Bader charge, e": -1.3, "guest's Bader volume, Å³": 27.1, "quanta of the guest's vibrations, meV": [14, 15, 15], "relaxation volume, Å³": 32.1, "strain energy of the fixed cell, eV": 0.25, "atoms around the guest (x y z from it, Å)": "Ti 1.43 -1.41 -2.06; Ti -1.41 1.43 -2.06; Ti 1.43 -1.41 2.06; Ti -1.41 1.43 2.06; Ti 1.56 1.56 -1.87; Ti 1.56 1.56 1.87; Ti -1.43 -1.43 -2.08; Ti -1.43 -1.43 2.08; Al 0.02 -2.96 0.00; Al -2.96 0.02 0.00; Al -0.27 2.99 0.00; Al 2.99 -0.27 0.00"}, "the highest saddle for travel within the (0 0 1) plane, in r²SCAN": {"on a hop in which": "the guest moves 1.45 Å, an atom of Al moves 1.19 Å and an atom of Al moves 1.19 Å", "form": "The guest lies 1.55 Å from the nearest site, which is one of Al. Sites with no atom of their own within 0.7 Å: Al (1.6 Å from the guest), Al (1.6 Å from the guest). An atom of Al (2.5 Å from the guest) lies off the sites, or shares one. An atom of Al (2.5 Å from the guest) lies off the sites, or shares one.", "guest's nearest atoms' distances, Å": {"Al": [2.48, 2.48, 2.77, 2.77], "Ti": [2.53, 2.53, 2.82, 2.82]}, "guest's Bader charge, e": -1.68, "guest's Bader volume, Å³": 27.1, "quanta of the guest's vibrations across the path, meV": [21, 23], "relaxation volume, Å³": 38.6, "strain energy of the fixed cell, eV": 0.36, "atoms around the guest (x y z from it, Å)": "Al -2.12 -1.29 0.00; Al 2.12 -1.29 0.00; Ti 0.00 0.97 -2.34; Ti 0.00 0.97 2.34; Al -1.46 2.35 0.00; Al 1.46 2.35 0.00; Ti 0.00 -2.04 -1.94; Ti 0.00 -2.04 1.94"}, "the highest saddle for travel in all three dimensions, in r²SCAN": {"on a hop in which": "an atom of Al moves 2.17 Å, an atom of Ti moves 1.11 Å and the guest moves 1.01 Å", "form": "The guest lies 1.21 Å from the nearest site, which is one of Al. Sites with no atom of their own within 0.7 Å: Al (1.2 Å from the guest), Ti (1.7 Å from the guest). An atom of Al (2.4 Å from the guest) lies off the sites, or shares one. An atom of Ti (2.4 Å from the guest) lies off the sites, or shares one.", "guest's nearest atoms' distances, Å": {"Al": [2.35, 2.78, 2.78], "Ti": [2.42, 2.61, 2.61, 2.87]}, "guest's Bader charge, e": -1.47, "guest's Bader volume, Å³": 26.0, "quanta of the guest's vibrations, meV": [13, 19, 31], "relaxation volume, Å³": 39.5, "strain energy of the fixed cell, eV": 0.38, "atoms around the guest (x y z from it, Å)": "Al -1.20 -1.20 -1.63; Ti 1.24 1.24 1.66; Ti -2.06 1.04 1.20; Ti 1.04 -2.06 1.20; Al 2.53 -0.63 -0.97; Al -0.63 2.53 -0.97; Ti -1.89 -1.89 1.06; Ti 0.80 0.80 -2.90; Al -0.52 -0.52 3.12; Al 2.27 2.27 -0.88"}, "path": {"about": "These hops can be repeated without end, with any steps between forms that differ by under 0.35 Å, which are taken to have no barrier and aren't listed. Energies here are r²SCAN's with the quicker settings, which can be 0.1 eV or more off, over form A, which is the lowest. A form with no energy wasn't fully relaxed in DFT, and its shape may be a learned potential's.", "forms": {"A": {"energy, eV": 0.0, "form": "The guest is on a site of Al, 0.02 Å from its centre. Site with no atom of its own within 0.7 Å: Al (4.0 Å from the guest). An atom of Al (4.2 Å from the guest) lies off the sites, or shares one. An atom of Al (4.2 Å from the guest) lies off the sites, or shares one.", "guest's nearest atoms' distances, Å": {"Ti": [2.88, 2.88, 2.88, 2.88, 2.89, 2.89, 2.9, 2.9], "Al": [2.96, 2.96, 3.0, 3.0]}}, "B": {"energy, eV": null, "form": "The guest is on a site of Al, 0.53 Å from its centre. Site with no atom of its own within 0.7 Å: Al (3.2 Å from the guest). An atom of Al (2.6 Å from the guest) lies off the sites, or shares one. An atom of Al (3.9 Å from the guest) lies off the sites, or shares one.", "guest's nearest atoms' distances, Å": {"Al": [2.59, 2.66, 2.75, 3.28], "Ti": [2.67, 2.67, 2.86, 2.87, 2.87, 2.88]}}, "C": {"energy, eV": null, "form": "The guest lies 0.96 Å from the nearest site, which is one of Al. Site with no atom of its own within 0.7 Å: Al (1.0 Å from the guest). An atom of Al (2.4 Å from the guest) lies off the sites, or shares one.", "guest's nearest atoms' distances, Å": {"Al": [2.41, 2.6, 2.6, 3.1], "Ti": [2.57, 2.57, 2.9, 2.9, 2.9, 2.9]}}}, "hops": [{"from": "A", "to": "B", "top, eV": null, "note": "No saddle was shown to join these forms. The path is a learned potential's or a straight one, which DFT checked only by single points."}, {"from": "B", "to": "C", "top, eV": null, "note": "No saddle was shown to join these forms. The path is a learned potential's or a straight one, which DFT checked only by single points."}, {"from": "C", "to": "C", "in which": "the guest moves 1.45 Å, an atom of Al moves 1.19 Å and an atom of Al moves 1.19 Å", "top, eV": 1.24}, {"from": "C", "to": "B", "top, eV": null, "note": "No saddle was shown to join these forms. The path is a learned potential's or a straight one, which DFT checked only by single points."}, {"from": "B", "to": "A", "top, eV": null, "note": "No saddle was shown to join these forms. The path is a learned potential's or a straight one, which DFT checked only by single points."}]}, "notes_on_the_results": {"doubts": ["In the lowest interstitial at least one of the host's atoms has left its own site, which may take a high barrier. The values assume that such an atom stays near, though it may go off altogether and leave the guest with a vacancy.", "The fixed cell holds 0.25 eV of strain with the lowest interstitial, and in a larger one its energy would probably be lower by half of that or more.", "The fixed cell holds 0.36 eV of strain with the highest saddle, and in a larger one its energy would probably be lower by half of that or more.", "The fixed cell holds 0.38 eV of strain with the highest saddle of a further direction, and in a larger one its energy would probably be lower by half of that or more.", "At a limiting saddle it's mostly the host's atoms that move, so its prefactor assumes a quantum of 20 meV for them."]}, "run_times": ["a perfect crystal, relaxed in r²SCAN in VASP, 4 runs (1 to 2 atoms): 39 to 251 s each on 32 vCPUs (AMD EPYC).", "a perfect crystal, relaxed in PBEsol in VASP, 3 runs (1 to 2 atoms): 27 to 151 s each on 32 vCPUs (AMD EPYC, Intel Xeon).", "a perfect crystal, relaxed in RPBE in VASP, 3 runs (1 to 2 atoms): 27 to 138 s each on 32 vCPUs (AMD EPYC).", "a perfect crystal, relaxed in r²SCAN+rVV10 in VASP, 3 runs (1 to 2 atoms): 52 to 262 s each on 32 vCPUs (AMD EPYC).", "a reference gas, relaxed in r²SCAN in VASP, with its vibrations, 3 runs (2 atoms): 191 to 381 s each on 16 vCPUs (AMD EPYC, Intel Xeon).", "a reference gas, relaxed in PBEsol in VASP, with its vibrations, 3 runs (2 atoms): 65 to 195 s each on 16 vCPUs (AMD EPYC).", "a reference gas, relaxed in RPBE in VASP, with its vibrations, 3 runs (2 atoms): 65 to 102 s each on 16 vCPUs (AMD EPYC).", "a reference gas, relaxed in r²SCAN+rVV10 in VASP, with its vibrations, 3 runs (2 atoms): 435 to 550 s each on 16 vCPUs (AMD EPYC, Intel Xeon).", "single points in r²SCAN and r²SCAN+rVV10 in VASP, with Bader charges by critic2, and r²SCAN's levels on the fine mesh, 8 runs (96 to 97 atoms): 2,918 to 6,227 s each on 32 vCPUs (AMD EPYC, Intel Xeon).", "a PBEsol single point in VASP, on the coarse mesh, 8 runs (96 to 97 atoms): 450 to 784 s each on 16 vCPUs (AMD EPYC, Intel Xeon).", "a RPBE single point in VASP, on the coarse mesh, 8 runs (96 to 97 atoms): 480 to 834 s each on 16 vCPUs (AMD EPYC, Intel Xeon).", "a search for forms and paths with the learned potential PET-MAD-S 1.6, which only proposes structures (97 atoms): 1,528 s on 8 vCPUs (AMD EPYC).", "a search for forms and paths with the learned potential PET-OMat-S 1.0, which only proposes structures (97 atoms): 584 s on 8 vCPUs (AMD EPYC).", "the choice of the next runs, with any further paths from the learned potential PET-MAD-S 1.6, 14 runs: 2 to 7 s each on 4 vCPUs (AMD EPYC, Intel Xeon).", "a r²SCAN single point in VASP, to screen a proposed structure, 69 runs (97 atoms): 449 to 2,373 s each on 16 vCPUs (AMD EPYC, Intel Xeon).", "a r²SCAN relaxation in VASP, with the guest's force constants, 2 runs (97 atoms): 1,555 to 3,326 s each on 32 vCPUs (Intel Xeon).", "a r²SCAN search for a saddle in VASP, with the guest's force constants and a descent to its ends, 9 runs (97 atoms): 1,371 to 14,885 s each on 32 vCPUs (AMD EPYC, Intel Xeon).", "a r²SCAN search for a saddle in VASP, from an elastic band, with the guest's force constants and a descent to its ends, 2 runs (97 atoms): 20,223 to 31,817 s each on 32 vCPUs (AMD EPYC).", "PBEsol single points in VASP, with and without spin, 2 runs (97 atoms): 1,226 to 1,528 s each on 16 vCPUs (AMD EPYC, Intel Xeon)."]}